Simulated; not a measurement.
{"material": "Pnnm FeP₂(010) on P-3m1 MgO₂H₂(0001)", "family": "junctions of semiconductors and insulators", "design": {"substrate": "MgO2H2", "film": "FeP2", "fit": 1}, "method": "One abrupt interface between two stoichiometric slabs in vacuum, at 0 K, with the film strained to the substrate. Indices are on the axes of each space group's standard setting. Each crystal was relaxed beforehand in r²SCAN+rVV10 in VASP. The learned potential PET-MAD ranked its faces and endings, and with D3 chose the arrangement, and but for magnetic metals and some other magnets set the film's thinning and inner displacements and each slab's far face, which DFT holds as they are. r²SCAN+rVV10 in our DFT code (PAW, 480 eV, dipole correction) relaxed up to 6 Å on each side of the interface, and the same atoms of each slab alone, for up to three pairs of endings. The values are those of the pair with the highest work of separation less the cost of its two cuts, which is the potential's less what the bare slabs gain in DFT. Band edges are those of the unstrained bulk crystals in HSE06, plus any spin–orbit shift from r²SCAN in VASP, lined up by the atoms' potentials in each slab's middle, and followed to the interface along any field there.", "check_against_measurements": {"summary": "The valence offsets were compared with published measurements on 103 pairs, whatever face was measured, and the conduction offsets on 40, many of them derived from measured gaps. They were 0.91 and 0.93 eV off (root mean square). Half of the valence offsets were within 0.38 eV, but 19 missed by over 1 eV, and the worst by 3.9 eV. Sorted afterwards, those with a face that is said to be made neutral by a partly filled plane, or with a warning of a field, did no better than predicting no change, and those with a gap of over 6 eV were about 1.2 eV off. The work and the dipole are unchecked. About a fifth of the library was added after this comparison: most of its magnets, ordered alloys and semimetals, every crystal of over 24 atoms, and those with Pr, Nd or a noble gas.", "properties": {"valence offset": {"bar": "missed, with a mean error in a change of 0.92 eV, against a bar of 0.35 and 1.76 for predicting no change", "least_change_taken_as_resolved": "0.95 eV"}, "conduction offset": {"bar": "missed, with a mean error in a change of 0.70 eV, against a bar of 0.35 and 1.42 for predicting no change", "least_change_taken_as_resolved": "0.95 eV"}}}, "warnings": ["Nothing tests how far the two crystals would react in time, or whether this interface could be grown. Other faces, endings or oxygen contents can give very different values."], "substrate": {"formula": "MgO2H2", "space_group": "P-3m1", "lattice_lengths_A": [3.12, 3.12, 4.574], "face": "(0001)", "cells_in_the_ending": 1, "outer_planes_before_relaxing": "H, O at 1.0 Å, Mg at 2.0 Å", "on_the_relaxed_bare_face": "each element's outermost atom lies at a depth of 0.0 Å for H, 1.0 Å for O and 2.0 Å for Mg", "hse06_gap_eV": 6.54, "r2scan_rvv10_gap_without_spin_orbit_coupling_eV": 5.34, "spin_orbit_coupling_included": false, "bare_ionisation_energy_eV": 5.52, "bare_electron_affinity_eV": -1.03}, "film": {"formula": "FeP2", "space_group": "Pnnm", "lattice_lengths_A": [4.918, 5.621, 2.711], "face": "(010)", "cells_in_the_ending": 1, "outer_planes_before_relaxing": "P, Fe at 0.7 Å, P at 1.5 Å, P at 2.8 Å", "on_the_relaxed_bare_face": "each element's outermost atom lies at a depth of 0.0 Å for P and 1.0 Å for Fe", "note": "The lattice lengths are the unstrained crystal's, and the bare levels the strained film's.", "hse06_gap_eV": 1.61, "r2scan_rvv10_gap_without_spin_orbit_coupling_eV": 0.68, "spin_orbit_coupling_included": false, "bare_ionisation_energy_eV": 6.45, "bare_electron_affinity_eV": 4.84}, "fit": "2 cells of FeP₂(010) on 3 of MgO₂H₂(0001), with [101] along [1-100], in 25.3 Å² and 108 atoms; the film is strained by −0.3% and −4.9% in the plane and +1.3% along its normal", "values": {"valence_offset_eV": -0.28, "conduction_offset_eV": -5.2, "work_of_separation_J_per_m2": 0.27, "shortest_distance_across_A": 2.4, "interface_dipole_eV": 0.66, "alignment": "staggered (type II), with the lower conduction edge in FeP₂ and the higher valence edge in MgO₂H₂"}, "standard_errors": {}, "definitions": {"valence_offset_eV": "The film's valence edge less the substrate's.", "conduction_offset_eV": "The film's conduction edge less the substrate's.", "work_of_separation_J_per_m2": "The energy to part the interface into two relaxed slabs, with the film still strained.", "shortest_distance_across_A": "The shortest distance between an atom of the substrate and one of the film.", "interface_dipole_eV": "How far joining raises the film's levels against the substrate's, from where a common vacuum level puts them."}, "search": ["the learned potential PET-MAD, with D3's dispersion, relaxed 32 placings, and has a work of separation of 0.45 J/m² for this one", "MgO₂H₂ ends, before relaxing and in one cell of its face, in H, O at 1.0 Å, Mg at 2.0 Å", "FeP₂ ends, before relaxing and in one cell of its face, in P, Fe at 0.7 Å, P at 1.5 Å, P at 2.8 Å"], "other_endings": [], "bonding": "shortest distance across 2.40 Å (P–H, the film's atom first); contacts within 1.17 times their covalent radii and 0.7 Å of both atoms' shortest: none", "structure": {"cell_A": [[0.0, 5.404, 0.0], [-4.68, -2.702, 0.0], [0.0, 0.0, 56.0]], "symbols": "H O Mg O H H O Mg O H H O Mg O H H O Mg O H H O Mg O H H O Mg O H H O Mg O H H O Mg O H H O Mg O H H O Mg O H H O Mg O H H O Mg O H P Fe P P Fe P P Fe P P Fe P P Fe P P Fe P P Fe P P Fe P P Fe P P Fe P P Fe P P Fe P P Fe P P Fe P P Fe P P Fe P", "substrate_atoms": 60, "positions_from_the_learned_potential_A": [[-1.55, 0.89, 7.2], [-1.55, 0.9, 8.15], [-3.12, -0.0, 9.17], [-3.11, 1.8, 10.22], [-3.12, 1.8, 11.18], [-1.56, 0.9, 11.8], [-1.56, 0.9, 12.77], [-3.12, 0.0, 13.8], [-3.12, 1.8, 14.84], [-3.12, 1.8, 15.81], [-1.56, 0.9, 16.37], [-1.56, 0.9, 17.34], [-3.12, 0.0, 18.38], [-3.12, 1.8, 19.42], [-3.21, 1.76, 20.37], [-1.57, 1.02, 21.0], [-1.56, 0.91, 21.95], [-3.12, -0.0, 23.02], [-3.14, 1.79, 24.03], [-3.2, 1.79, 24.98], [-3.11, 3.59, 7.2], [-3.11, 3.6, 8.15], [-4.68, 2.7, 9.17], [-4.67, -0.91, 10.22], [-4.68, -0.9, 11.18], [-3.12, -1.8, 11.8], [-3.12, -1.8, 12.77], [0.0, 0.0, 13.8], [0.0, 1.8, 14.84], [0.0, 1.8, 15.81], [-3.12, -1.8, 16.37], [-3.12, -1.8, 17.34], [0.0, 0.0, 18.38], [0.0, 1.8, 19.42], [-4.6, -0.95, 20.37], [-3.0, 3.55, 21.0], [-3.11, 3.6, 21.95], [-0.01, 5.4, 23.01], [-4.67, -0.92, 24.0], [-4.58, -1.0, 24.96], [-4.67, 0.89, 7.2], [-4.67, 0.9, 8.15], [-1.56, 2.7, 9.17], [-1.55, 4.5, 10.22], [-1.56, 4.5, 11.18], [-4.68, 0.9, 11.8], [-4.68, 0.9, 12.77], [-1.56, 2.7, 13.8], [-1.56, 4.5, 14.84], [-1.56, 4.5, 15.81], [-4.68, 0.9, 16.37], [-4.68, 0.9, 17.34], [-1.56, 2.7, 18.38], [-1.56, 4.5, 19.42], [-1.55, -0.81, 20.37], [-0.1, 3.54, 21.01], [-0.01, 3.6, 21.96], [-1.56, 2.7, 23.1], [-1.56, -0.88, 24.02], [-1.58, -0.76, 24.97], [-4.23, 1.63, 48.8], [-1.49, -0.41, 47.88], [-1.11, 1.64, 47.22], [-1.14, 4.37, 45.89], [-1.53, 2.36, 45.13], [-1.93, 0.35, 44.38], [-4.27, 1.69, 43.07], [-1.54, -0.34, 42.3], [-1.14, 1.68, 41.54], [-1.14, 4.38, 40.22], [-1.54, 2.36, 39.46], [-1.93, 0.34, 38.7], [-4.27, 1.69, 37.37], [-1.54, -0.34, 36.61], [-1.14, 1.68, 35.85], [-1.14, 4.38, 34.53], [-1.54, 2.36, 33.76], [-1.93, 0.34, 33.0], [-4.27, 1.69, 31.7], [-1.53, -0.35, 30.94], [-1.13, 1.67, 30.19], [-1.12, 4.35, 28.84], [-1.49, 2.3, 28.2], [-1.89, 0.28, 27.25], [-1.89, 2.98, 48.8], [-3.83, -1.76, 47.88], [-3.45, 0.29, 47.22], [-3.48, 3.02, 45.89], [-3.87, 1.01, 45.13], [-4.27, -1.0, 44.38], [-1.93, 3.04, 43.07], [-3.88, -1.69, 42.3], [-3.48, 0.33, 41.54], [-3.48, 3.03, 40.22], [-3.88, 1.01, 39.46], [-4.27, -1.02, 38.7], [-1.93, 3.04, 37.37], [-3.88, -1.69, 36.61], [-3.48, 0.33, 35.85], [-3.48, 3.03, 34.53], [-3.88, 1.01, 33.76], [-4.27, -1.02, 33.0], [-1.93, 3.04, 31.7], [-3.87, -1.7, 30.94], [-3.48, 0.32, 30.19], [-3.45, 2.99, 28.86], [-3.84, 0.95, 28.2], [-4.23, -1.07, 27.29]], "relaxed_positions_A": [[-1.55, 0.89, 7.2], [-1.55, 0.9, 8.15], [-3.12, -0.0, 9.17], [-3.11, 1.8, 10.22], [-3.12, 1.8, 11.18], [-1.56, 0.9, 11.8], [-1.56, 0.9, 12.77], [-3.12, 0.0, 13.8], [-3.12, 1.8, 14.84], [-3.12, 1.8, 15.81], [-1.56, 0.9, 16.37], [-1.56, 0.9, 17.34], [-3.12, 0.0, 18.38], [-3.12, 1.8, 19.42], [-3.21, 1.76, 20.37], [-1.59, 1.02, 20.98], [-1.57, 0.91, 21.93], [-3.13, -0.01, 22.96], [-3.14, 1.79, 24.02], [-3.2, 1.8, 24.97], [-3.11, 3.59, 7.2], [-3.11, 3.6, 8.15], [-4.68, 2.7, 9.17], [-4.67, -0.91, 10.22], [-4.68, -0.9, 11.18], [-3.12, -1.8, 11.8], [-3.12, -1.8, 12.77], [0.0, 0.0, 13.8], [0.0, 1.8, 14.84], [0.0, 1.8, 15.81], [-3.12, -1.8, 16.37], [-3.12, -1.8, 17.34], [0.0, 0.0, 18.38], [0.0, 1.8, 19.42], [-4.6, -0.96, 20.37], [-3.01, 3.55, 20.98], [-3.11, 3.59, 21.93], [-0.01, 5.4, 22.95], [-4.67, -0.92, 23.99], [-4.56, -1.02, 24.94], [-4.67, 0.89, 7.2], [-4.67, 0.9, 8.15], [-1.56, 2.7, 9.17], [-1.55, 4.5, 10.22], [-1.56, 4.5, 11.18], [-4.68, 0.9, 11.8], [-4.68, 0.9, 12.77], [-1.56, 2.7, 13.8], [-1.56, 4.5, 14.84], [-1.56, 4.5, 15.81], [-4.68, 0.9, 16.37], [-4.68, 0.9, 17.34], [-1.56, 2.7, 18.38], [-1.56, 4.5, 19.42], [-1.55, -0.8, 20.37], [-0.1, 3.53, 20.98], [-0.01, 3.59, 21.94], [-1.57, 2.7, 23.03], [-1.56, -0.89, 24.01], [-1.57, -0.77, 24.96], [-4.21, 1.63, 48.88], [-1.48, -0.41, 47.96], [-1.1, 1.64, 47.3], [-1.12, 4.37, 45.97], [-1.52, 2.35, 45.21], [-1.92, 0.34, 44.46], [-4.25, 1.68, 43.15], [-1.52, -0.34, 42.38], [-1.13, 1.68, 41.62], [-1.13, 4.38, 40.3], [-1.52, 2.35, 39.54], [-1.91, 0.33, 38.78], [-4.25, 1.68, 37.45], [-1.52, -0.34, 36.69], [-1.13, 1.68, 35.93], [-1.13, 4.38, 34.61], [-1.52, 2.35, 33.84], [-1.91, 0.33, 33.08], [-4.26, 1.69, 31.76], [-1.52, -0.34, 31.0], [-1.12, 1.67, 30.25], [-1.13, 4.38, 28.89], [-1.49, 2.3, 28.26], [-1.89, 0.3, 27.29], [-1.87, 2.98, 48.88], [-3.82, -1.76, 47.96], [-3.44, 0.29, 47.3], [-3.46, 3.02, 45.97], [-3.86, 1.0, 45.21], [-4.26, -1.01, 44.46], [-1.91, 3.03, 43.15], [-3.86, -1.69, 42.38], [-3.47, 0.33, 41.62], [-3.47, 3.03, 40.3], [-3.86, 1.0, 39.54], [-4.25, -1.02, 38.78], [-1.91, 3.03, 37.45], [-3.86, -1.69, 36.69], [-3.47, 0.33, 35.93], [-3.47, 3.03, 34.61], [-3.86, 1.0, 33.84], [-4.25, -1.02, 33.08], [-1.92, 3.04, 31.76], [-3.86, -1.7, 31.0], [-3.47, 0.32, 30.25], [-3.46, 3.02, 28.9], [-3.83, 0.95, 28.26], [-4.23, -1.05, 27.31]], "largest_force_eV_per_A": 0.026}, "run_times": ["structure search with the learned potential PET-MAD and D3 (108 atoms): 273 s on 16 vCPUs (AMD EPYC).", "r²SCAN+rVV10 potentials and edges of a bulk crystal in our DFT code, 2 runs (5 to 6 atoms): 3 to 7 s each on 16 vCPUs (AMD EPYC).", "HSE06 band edges of a bulk crystal in our DFT code, 2 runs (5 to 6 atoms): 6 to 7 s each on 16 vCPUs (AMD EPYC).", "r²SCAN+rVV10 relaxation of a slab in our DFT code, 3 runs (48 to 108 atoms): 30 to 278 s each on 16 vCPUs (AMD EPYC, Intel Xeon).", "r²SCAN+rVV10 single point of a slab in our DFT code, 3 runs (48 to 108 atoms): 35 to 135 s each on 16 vCPUs (AMD EPYC, Intel Xeon)."]}